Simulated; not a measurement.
{"formula": "NbNiSe5", "space_group": "Cmcm", "property": "Bader charges", "method": {"name": "r²SCAN+rVV10, with Bader's analysis of the density", "program": "our DFT code", "known_error": "In our tests on over 100 crystals, our DFT code's and VASP's mean charges of an element differed by 0.01 e in the median, and by about 0.3 e at most, in perchlorates, where our DFT code's match a calculation with all the electrons."}, "notes": ["Sites are numbered by element in the order of the structure's list, and are given only where an element's atoms differ by 0.05 e or more.", "A Bader charge is not an oxidation state: in a salt it's usually smaller, and in an alloy it also counts how the atoms share the space.", "Our own script averages the atoms' charges, and gives any maximum of the density on a bond between two like atoms of a non-metal or metalloid to those atoms.", "Electrons between the atoms, as in an electride, count as an atom's unless the density has a maximum there."], "structure": {"cell": {"a": 3.441, "b": 12.601, "c": 13.771}, "sites": [["Ni", "4a", 0, 0, 0], ["Nb", "4c", 0, 0.4955, 0.25], ["Se", "4c", 0, 0.8392, 0.25], ["Se", "8f", 0, 0.104, 0.1435], ["Se", "8f", 0, 0.3967, 0.0742]], "relaxed_in": "r²SCAN+rVV10", "starting_structure": "a guess, made by putting other elements into another crystal's structure, and relaxing or resizing it with learned potentials"}, "values": {"mean_charges_e": {"Ni": 0.47, "Nb": 1.68, "Se": -0.43}, "charges_of_unlike_sites_e": {"Se1": -0.48, "Se2": -0.52, "Se3": -0.32}, "mean_basin_volumes_Å3": {"Ni": 10.4, "Nb": 12.4, "Se": 25.3}}, "ground_state": {"method": "r²SCAN+rVV10", "program": "our DFT code", "energy_above_hull_meV_per_atom": 12, "magnetic_order": "none"}, "run_times": {"this_property": ["Our DFT code, r²SCAN+rVV10 single point with Bader charges (14 atoms, 324 k-points): 23 s on 16 vCPUs (AMD EPYC)."]}}